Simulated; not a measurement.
{"material": "I4₁/amd GdVO₄(100) on R-3m RbNdO₂(0001)", "family": "junctions of semiconductors and insulators", "design": {"substrate": "RbNdO2", "film": "GdVO4", "fit": 1}, "method": "One abrupt interface between two stoichiometric slabs in vacuum, at 0 K, with the film strained to the substrate. Indices are on the axes of each space group's standard setting. Each crystal was relaxed beforehand in r²SCAN+rVV10 in VASP. The learned potential PET-MAD ranked its faces and endings, and with D3 chose the arrangement, and but for magnetic metals and some other magnets set the film's thinning and inner displacements and each slab's far face, which DFT holds as they are. r²SCAN+rVV10 in our DFT code (PAW, 480 eV, dipole correction) relaxed up to 6 Å on each side of the interface, and the same atoms of each slab alone, for up to three pairs of endings. The values are those of the pair with the highest work of separation less the cost of its two cuts, which is the potential's less what the bare slabs gain in DFT. Band edges are those of the unstrained bulk crystals in HSE06, plus any spin–orbit shift from r²SCAN in VASP, lined up by the atoms' potentials in each slab's middle, and followed to the interface along any field there.", "check_against_measurements": {"summary": "The valence offsets were compared with published measurements on 103 pairs, whatever face was measured, and the conduction offsets on 40, many of them derived from measured gaps. They were 0.91 and 0.93 eV off (root mean square). Half of the valence offsets were within 0.38 eV, but 19 missed by over 1 eV, and the worst by 3.9 eV. Sorted afterwards, those with a face that is said to be made neutral by a partly filled plane, or with a warning of a field, did no better than predicting no change, and those with a gap of over 6 eV were about 1.2 eV off. The work and the dipole are unchecked. About a fifth of the library was added after this comparison: most of its magnets, ordered alloys and semimetals, every crystal of over 24 atoms, and those with Pr, Nd or a noble gas.", "properties": {"valence offset": {"bar": "missed, with a mean error in a change of 0.92 eV, against a bar of 0.35 and 1.76 for predicting no change", "least_change_taken_as_resolved": "0.95 eV"}, "conduction offset": {"bar": "missed, with a mean error in a change of 0.70 eV, against a bar of 0.35 and 1.42 for predicting no change", "least_change_taken_as_resolved": "0.95 eV"}}}, "known_limit": "Where our DFT code holds a lanthanide's 4f shell in the core, it uses pslibrary's PAW files with an added f projector. That projector was set by agreement with VASP, so a repeat in VASP isn't wholly independent.", "warnings": ["The 4f electrons of Nd and Gd are held in the core, as for a trivalent atom, by pslibrary's PAW files with an added f projector that was set by agreement with VASP.", "In real RbNdO₂, 4f levels can lie inside this gap, which may then be narrower by half an eV or more, and neither code has them.", "Nothing tests how far the two crystals would react in time, or whether this interface could be grown. Other faces, endings or oxygen contents can give very different values."], "caution": "Some of these results are doubtful; see the notes after them.", "substrate": {"formula": "RbNdO2", "space_group": "R-3m", "lattice_lengths_A": [3.634, 3.634, 19.558], "face": "(0001)", "cells_in_the_ending": 2, "outer_planes_before_relaxing": "Rb, O₂ at 2.1 Å", "on_the_relaxed_bare_face": "each element's outermost atom lies at a depth of 0.0 Å for Rb, 1.7 Å for O and 2.8 Å for Nd", "hse06_gap_eV": 4.79, "r2scan_rvv10_gap_without_spin_orbit_coupling_eV": 3.8, "spin_orbit_coupling_included": true, "bare_ionisation_energy_eV": 2.56, "bare_electron_affinity_eV": -2.23}, "film": {"formula": "GdVO4", "space_group": "I4_1/amd", "lattice_lengths_A": [7.159, 7.159, 6.317], "face": "(100)", "cells_in_the_ending": 1, "outer_planes_before_relaxing": "O₂, Gd₂V₂O₄ at 1.3 Å, O₂ at 2.6 Å", "on_the_relaxed_bare_face": "each element's outermost atom lies at a depth of 0.0 Å for O, 1.2 Å for V and 1.3 Å for Gd", "note": "The lattice lengths are the unstrained crystal's, and the bare levels the strained film's.", "hse06_gap_eV": 4.46, "r2scan_rvv10_gap_without_spin_orbit_coupling_eV": 3.31, "spin_orbit_coupling_included": true, "bare_ionisation_energy_eV": 8.59, "bare_electron_affinity_eV": 4.13}, "fit": "1 cell of GdVO₄(100) on 4 of RbNdO₂(0001), with [001] along [1-100], in 45.7 Å² and 120 atoms; the film is strained by +1.5% and −0.4% in the plane and +0.0% along its normal", "values": {"valence_offset_eV": -3.32, "conduction_offset_eV": -3.65, "work_of_separation_J_per_m2": 0.44, "shortest_distance_across_A": 2.94, "interface_dipole_eV": 2.71, "alignment": "staggered (type II), with the lower conduction edge in GdVO₄ and the higher valence edge in RbNdO₂"}, "standard_errors": {"valence_offset_eV": 0.2, "conduction_offset_eV": 0.2, "interface_dipole_eV": 0.2}, "definitions": {"valence_offset_eV": "The film's valence edge less the substrate's.", "conduction_offset_eV": "The film's conduction edge less the substrate's.", "work_of_separation_J_per_m2": "The energy to part the interface into two relaxed slabs, with the film still strained.", "shortest_distance_across_A": "The shortest distance between an atom of the substrate and one of the film.", "interface_dipole_eV": "How far joining raises the film's levels against the substrate's, from where a common vacuum level puts them.", "standard_errors": "Rough allowances for tied endings, a field in a slab, charge in r²SCAN's bands or a semimetal's gap on the k-mesh. They aren't statistical, and leave out the method's own error."}, "search": ["the learned potential PET-MAD, with D3's dispersion, relaxed 32 placings, and has a work of separation of 0.92 J/m² for this one", "RbNdO₂(0001) is made neutral by a partly filled outer plane, and ends, before relaxing and in 2 cells of its face, in Rb, O₂ at 2.1 Å", "GdVO₄ ends, before relaxing and in one cell of its face, in O₂, Gd₂V₂O₄ at 1.3 Å, O₂ at 2.6 Å", "the potential has no spin, and was given La in place of Nd and Y in place of Gd"], "other_endings": [], "bonding": "shortest distance across 2.94 Å (O–Rb, the film's atom first); contacts within 1.17 times their covalent radii and 0.7 Å of both atoms' shortest: O–Rb 8.7 per nm² at 2.94–2.97 Å", "structure": {"cell_A": [[-5.451, -3.147, 0.0], [3.634, -6.294, 0.0], [0.0, 0.0, 56.0]], "symbols": "Rb O O Nd Nd O O Rb Rb O O Nd Nd O O Rb Rb O O Nd Nd O O Rb Rb O O Nd Nd O O Rb Rb O O Nd Nd O O Rb Rb O O Nd Nd O O Rb O O Gd Gd V V O O O O O O O O Gd Gd V V O O O O O O O O Gd Gd V V O O O O O O O O Gd Gd V V O O O O O O O O Gd Gd V V O O O O O O O O Gd Gd V V O O O O O O", "substrate_atoms": 48, "positions_from_the_learned_potential_A": [[-2.02, -3.27, 7.09], [-3.58, -4.17, 9.08], [-0.12, -4.26, 8.89], [-0.01, -2.1, 10.03], [-1.84, -5.25, 10.3], [-1.78, -3.12, 11.47], [1.75, -3.19, 11.38], [-0.0, -4.2, 13.44], [-3.63, -4.2, 13.44], [-1.82, -5.25, 15.51], [-0.0, -2.1, 15.51], [1.82, -3.15, 16.7], [-1.82, -3.15, 16.7], [0.0, -4.2, 17.9], [-3.63, -4.2, 17.9], [-0.0, -2.1, 19.96], [-1.82, -5.25, 19.96], [-1.85, -3.16, 21.87], [-3.59, -6.26, 21.95], [-3.64, -4.2, 23.32], [0.01, -4.19, 23.11], [-0.05, -2.12, 24.27], [-1.74, -5.19, 24.4], [-1.67, -3.03, 26.36], [-0.2, -6.41, 7.09], [-1.77, -7.31, 9.08], [1.7, -7.41, 8.89], [1.81, -5.25, 10.03], [-0.02, -8.4, 10.3], [0.04, -6.27, 11.47], [3.56, -6.33, 11.38], [1.82, -7.34, 13.44], [-1.82, -7.34, 13.44], [-0.0, -8.39, 15.51], [1.82, -5.25, 15.51], [3.63, -6.29, 16.7], [0.0, -6.29, 16.7], [1.82, -7.34, 17.9], [-1.82, -7.34, 17.9], [1.82, -5.25, 19.96], [0.0, -8.39, 19.96], [-0.03, -6.31, 21.87], [-1.77, -9.41, 21.95], [-1.83, -7.35, 23.31], [1.82, -7.34, 23.11], [1.77, -5.27, 24.27], [0.08, -8.34, 24.4], [0.13, -6.2, 26.35], [-3.13, -5.95, 48.91], [3.5, -6.33, 48.91], [1.82, -7.29, 47.59], [-1.46, -4.99, 47.6], [1.31, -3.39, 47.72], [-0.95, -8.89, 47.73], [0.99, -5.09, 47.78], [-0.62, -7.18, 47.78], [-0.32, -2.81, 47.77], [-2.95, -3.17, 47.77], [3.57, -6.27, 46.35], [-3.2, -6.0, 46.35], [1.36, -7.55, 45.43], [-1.0, -4.72, 45.43], [-2.77, -5.74, 44.13], [3.13, -6.53, 44.14], [0.4, -8.11, 44.13], [-0.03, -4.16, 44.13], [-3.51, -3.5, 44.12], [0.24, -2.48, 44.12], [-1.2, -7.5, 44.11], [1.56, -4.77, 44.1], [-1.01, -4.7, 42.83], [1.37, -7.57, 42.83], [-3.18, -5.99, 41.88], [3.54, -6.28, 41.88], [1.78, -7.31, 40.56], [-1.41, -4.96, 40.57], [1.31, -3.39, 40.56], [-0.95, -8.88, 40.56], [1.02, -5.08, 40.57], [-0.65, -7.2, 40.57], [-0.29, -2.78, 40.56], [-2.99, -3.2, 40.56], [3.54, -6.28, 39.25], [-3.17, -6.0, 39.25], [1.36, -7.56, 38.3], [-1.0, -4.71, 38.3], [-2.77, -5.74, 36.98], [3.13, -6.53, 36.99], [0.4, -8.11, 36.98], [-0.04, -4.16, 36.98], [-3.52, -3.5, 36.99], [0.26, -2.47, 36.99], [-1.2, -7.5, 36.98], [1.56, -4.78, 36.98], [-1.01, -4.7, 35.67], [1.37, -7.57, 35.67], [-3.18, -5.99, 34.72], [3.54, -6.28, 34.72], [1.77, -7.32, 33.49], [-1.41, -4.96, 33.49], [1.3, -3.39, 33.43], [-0.94, -8.88, 33.43], [1.03, -5.08, 33.42], [-0.67, -7.2, 33.41], [-0.29, -2.78, 33.42], [-2.98, -3.2, 33.42], [3.53, -6.3, 32.11], [-3.17, -5.97, 32.11], [1.32, -7.59, 31.16], [-0.95, -4.7, 31.17], [-2.72, -5.73, 30.02], [3.09, -6.57, 30.01], [0.41, -8.12, 29.81], [-0.03, -4.17, 29.81], [-3.54, -3.53, 29.72], [0.28, -2.47, 29.72], [-1.22, -7.53, 29.73], [1.6, -4.76, 29.74], [-1.05, -4.77, 28.6], [1.42, -7.53, 28.59]], "relaxed_positions_A": [[-2.02, -3.27, 7.09], [-3.58, -4.17, 9.08], [-0.12, -4.26, 8.89], [-0.01, -2.1, 10.03], [-1.84, -5.25, 10.3], [-1.78, -3.12, 11.47], [1.75, -3.19, 11.38], [0.0, -4.2, 13.44], [-3.63, -4.2, 13.44], [-1.82, -5.25, 15.51], [0.0, -2.1, 15.51], [1.82, -3.15, 16.7], [-1.82, -3.15, 16.7], [0.0, -4.2, 17.9], [-3.63, -4.2, 17.9], [0.0, -2.1, 19.96], [-1.82, -5.25, 19.96], [-1.86, -3.16, 21.97], [-3.59, -6.26, 22.04], [-3.64, -4.2, 23.33], [0.0, -4.19, 23.13], [-0.06, -2.13, 24.29], [-1.74, -5.19, 24.42], [-1.67, -3.04, 26.28], [-0.2, -6.41, 7.09], [-1.77, -7.31, 9.08], [1.7, -7.41, 8.89], [1.81, -5.25, 10.03], [-0.02, -8.4, 10.3], [0.04, -6.27, 11.47], [3.56, -6.33, 11.38], [1.82, -7.34, 13.44], [-1.82, -7.34, 13.44], [0.0, -8.39, 15.51], [1.82, -5.25, 15.51], [3.63, -6.29, 16.7], [0.0, -6.29, 16.7], [1.82, -7.34, 17.9], [-1.82, -7.34, 17.9], [1.82, -5.25, 19.96], [0.0, -8.39, 19.96], [-0.04, -6.31, 21.97], [-1.77, -9.41, 22.04], [-1.83, -7.34, 23.33], [1.82, -7.33, 23.13], [1.76, -5.27, 24.3], [0.08, -8.34, 24.43], [0.14, -6.2, 26.28], [-3.13, -5.95, 48.93], [3.5, -6.33, 48.93], [1.82, -7.3, 47.62], [-1.45, -4.99, 47.62], [1.31, -3.39, 47.75], [-0.95, -8.89, 47.75], [0.99, -5.1, 47.8], [-0.62, -7.19, 47.81], [-0.32, -2.82, 47.8], [-2.94, -3.18, 47.8], [3.57, -6.28, 46.38], [-3.2, -6.01, 46.37], [1.36, -7.55, 45.45], [-1.0, -4.73, 45.46], [-2.77, -5.75, 44.16], [3.13, -6.53, 44.16], [0.4, -8.12, 44.15], [-0.03, -4.16, 44.15], [-3.51, -3.51, 44.14], [0.24, -2.48, 44.14], [-1.2, -7.51, 44.13], [1.56, -4.78, 44.13], [-1.0, -4.71, 42.86], [1.37, -7.57, 42.86], [-3.18, -6.0, 41.9], [3.55, -6.29, 41.9], [1.78, -7.32, 40.59], [-1.41, -4.96, 40.59], [1.31, -3.39, 40.59], [-0.95, -8.89, 40.59], [1.02, -5.08, 40.59], [-0.65, -7.2, 40.59], [-0.29, -2.78, 40.59], [-2.98, -3.21, 40.59], [3.54, -6.28, 39.28], [-3.17, -6.0, 39.28], [1.36, -7.57, 38.32], [-1.0, -4.71, 38.32], [-2.76, -5.74, 37.01], [3.13, -6.54, 37.01], [0.4, -8.11, 37.01], [-0.04, -4.17, 37.01], [-3.52, -3.51, 37.01], [0.26, -2.48, 37.01], [-1.2, -7.5, 37.01], [1.56, -4.78, 37.01], [-1.0, -4.71, 35.7], [1.37, -7.57, 35.7], [-3.18, -6.0, 34.74], [3.55, -6.29, 34.74], [1.77, -7.32, 33.45], [-1.4, -4.96, 33.45], [1.31, -3.39, 33.44], [-0.95, -8.89, 33.44], [1.04, -5.08, 33.44], [-0.67, -7.21, 33.43], [-0.28, -2.78, 33.44], [-2.99, -3.2, 33.44], [3.53, -6.31, 32.12], [-3.17, -5.98, 32.12], [1.33, -7.59, 31.16], [-0.95, -4.71, 31.16], [-2.74, -5.74, 29.95], [3.11, -6.56, 29.95], [0.42, -8.12, 29.8], [-0.04, -4.18, 29.8], [-3.53, -3.53, 29.73], [0.28, -2.48, 29.73], [-1.22, -7.54, 29.72], [1.59, -4.76, 29.73], [-1.04, -4.77, 28.58], [1.42, -7.54, 28.58]], "largest_force_eV_per_A": 0.039}, "notes_on_the_results": {"warnings": ["Alone, the slab of RbNdO₂ has states deep in its gap, as a face that isn't fully reconstructed does. Its bare levels, the dipole and the work may therefore be far from a real surface's, and so may the line-up where the crystals hardly bond.", "In r²SCAN's narrower gaps the two crystals' bands overlap, so charge that passes between them may make the offsets too small."]}, "run_times": ["structure search with the learned potential PET-MAD and D3 (120 atoms): 374 s on 16 vCPUs (AMD EPYC).", "r²SCAN+rVV10 potentials and edges of a bulk crystal in our DFT code (4 atoms): 4 s on 16 vCPUs (AMD EPYC).", "HSE06 band edges of a bulk crystal in our DFT code, 2 runs (4 to 12 atoms): 22 to 31 s each on 16 vCPUs (AMD EPYC).", "r²SCAN+rVV10 potentials and edges of a bulk crystal in our DFT code (12 atoms): 6 s on 16 vCPUs (AMD EPYC).", "r²SCAN+rVV10 relaxation of a slab in our DFT code, 2 runs (72 to 120 atoms): 542 to 4,231 s each on 16 vCPUs (Intel Xeon).", "r²SCAN+rVV10 single point of a slab in our DFT code, 2 runs (72 to 120 atoms): 322 to 3,280 s each on 16 vCPUs (Intel Xeon).", "r²SCAN+rVV10 relaxation of a slab in our DFT code (48 atoms): 126 s on 16 vCPUs (Intel Xeon).", "r²SCAN+rVV10 single point of a slab in our DFT code (48 atoms): 55 s on 16 vCPUs (Intel Xeon)."]}